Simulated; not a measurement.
{"subject": "Segregation of O to the Σ3 (112)[1-10] symmetric tilt boundary of Ir (fcc)", "series": ["Guests at the Σ3 (112)[1-10] symmetric tilt boundary of Ir (fcc), in which the guest changes", "O at the grain boundaries of Ir (fcc), in which the boundary changes", "O at the Σ3 (112)[1-10] symmetric tilt boundary of fcc metals, in which the host changes"], "method": "Plane-wave PAW r²SCAN, at a cutoff of 570 eV, with no spin–orbit coupling, zero-point energy or entropy. The periodic cell has 128 sites and one guest for every 0.72 nm² of the boundary, 8.6 Å from its images. Its size is fixed, and its second boundary, whose atoms are held, is 12.8 Å away. The learned potential PET-MAD proposed forms at the boundary from 53 starts. r²SCAN relaxed 8 of those forms, mostly the likeliest to be lowest. The perfect crystal, in a cell of 108 sites, was searched likewise. The starts had the guest both on sites and in holes, and an atom that it replaces goes to the perfect crystal. A guest beside a vacancy wasn't tried, and a large one may lie lower there. Relaxations ran to 0.015 eV/Å, looser than the program's default, on 5 k-points with a Gaussian smearing of 0.25 eV. Each energy is a single point on 31 k-points, at a smearing of 0.15 eV, with a search for lower electronic states, extrapolated to no smearing. In those the program solves a few k-points and interpolates to the rest, which isn't its default, and the search's trials take a coarser mesh. The other cells' meshes are about as dense. The other methods are such single points on r²SCAN's lowest structures, scaled to their own volume of Ir: PBEsol (510 eV, lengths × 0.9959) and RPBE (510 eV, lengths × 1.011). Neighbours are an element's atoms up to 1.25 times as far as its nearest. A segregation energy is a form's energy less that of the guest's lowest form in the perfect crystal, so a negative one means that the boundary binds it. Whether the guest would dissolve or precipitate isn't tested.", "known_errors": "In our tests on 14 cases in metals, twice the area moved the lowest segregation energy by 0.04 eV on average (6% of the mean size, and at most 0.20 eV), and the change in the work of separation by 0.05 eV on average (5% of the mean size, and at most 0.39 eV). Harder searches on other potentials found a form over 0.05 eV lower, in the bulk or at the boundary, in none of 40 random cases, and on the faces in 1 of 40.", "lab_check": "This sort missed its lab check, of segregation energies in metals. Differences between guests' enthalpies in one metal were off by 0.43 eV, or 139% of their measured size. The median of three of our higher-energy boundaries stood for a polycrystal. Ours is the lowest site's energy at 0 K, while a measurement is made hot, and averages over many sites.", "clean_boundary": {"method": "r²SCAN", "crystal": "fcc", "sigma": 3, "disorientation_deg": 60.0, "energy_J_m2": 0.97, "excess_volume_A": 0.23, "work_of_separation_J_m2": 4.98, "roomiest_hole_radius_A": 2.07, "roomiest_hole_radius_in_the_bulk_A": 1.92, "repeat_in_coincidence_cells": 1, "found_by": "A search of 2,336 trials on interatomic potentials, ranked by the learned PET-MAD, varied the grains' slide, the boundary's number of atoms and its repeat, at the crystal's composition. r²SCAN relaxed the lowest candidates, and this is the lowest of those that ended soundly, or the simplest that ties with it."}, "in_the_perfect_crystal": [{"form": "in place of Ir", "r²SCAN": {"site_without_the_guest": {"neighbours": "12 Ir at a mean 2.72 Å", "Voronoi_volume_A3": 14.2}, "guest_off_that_site_A": 1.2, "guest_to_neighbours_A": {"Ir": [1.98, 1.98, 1.98]}, "guest_Voronoi_volume_A3": 13.6, "largest_move_of_the_host_A": 0.14, "guest_Bader_charge_e": -0.85}}, {"form": "interstitial", "r²SCAN": {"nearest_site_of_the_clean_cell_A": 1.66, "guest_to_neighbours_A": {"Ir": [1.94, 1.94, 1.94, 1.94]}, "guest_Voronoi_volume_A3": 10.7, "largest_move_of_the_host_A": 0.28, "guest_Bader_charge_e": -0.95, "above_the_lowest_eV": 0.3}}], "at_the_boundary": [{"form": "interstitial, 0.5 Å from the plane", "such_places_per_nm2": 11.05, "r²SCAN": {"nearest_site_of_the_clean_cell_A": 1.56, "guest_to_neighbours_A": {"Ir": [1.89, 1.97, 2.03]}, "guest_Voronoi_volume_A3": 11.9, "largest_move_of_the_host_A": 0.32, "guest_Bader_charge_e": -0.91, "segregation_energy_eV": -0.66}}, {"form": "in place of Ir, 0.2 Å from the plane", "such_places_per_nm2": 11.05, "r²SCAN": {"site_without_the_guest": {"neighbours": "10 Ir at a mean 2.69 Å", "Voronoi_volume_A3": 15.2}, "guest_off_that_site_A": 1.48, "guest_to_neighbours_A": {"Ir": [2.07, 2.07, 2.09, 2.14]}, "guest_Voronoi_volume_A3": 14.4, "largest_move_of_the_host_A": 0.13, "guest_Bader_charge_e": -0.89, "segregation_energy_eV": -0.59}}, {"form": "in place of Ir, 1.1 Å from the plane (the roomiest site)", "such_places_per_nm2": 11.05, "r²SCAN": {"site_without_the_guest": {"neighbours": "11 Ir at a mean 2.73 Å", "Voronoi_volume_A3": 15.3}, "guest_off_that_site_A": 0.99, "guest_to_neighbours_A": {"Ir": [2.0, 2.02]}, "guest_Voronoi_volume_A3": 15.1, "largest_move_of_the_host_A": 0.08, "guest_Bader_charge_e": -0.8, "segregation_energy_eV": -0.52}}, {"form": "interstitial, 3.5 Å from the plane", "such_places_per_nm2": 11.05, "r²SCAN": {"nearest_site_of_the_clean_cell_A": 1.55, "guest_to_neighbours_A": {"Ir": [1.96, 1.96, 1.96, 1.98]}, "guest_Voronoi_volume_A3": 10.8, "largest_move_of_the_host_A": 0.43, "guest_Bader_charge_e": -0.93, "segregation_energy_eV": -0.27}}, {"form": "interstitial, 2.7 Å from the plane", "such_places_per_nm2": 11.05, "r²SCAN": {"nearest_site_of_the_clean_cell_A": 1.63, "guest_to_neighbours_A": {"Ir": [1.95, 1.95, 1.95, 1.99]}, "guest_Voronoi_volume_A3": 10.9, "largest_move_of_the_host_A": 0.32, "guest_Bader_charge_e": -0.94, "segregation_energy_eV": -0.1}}, {"form": "interstitial, 1.8 Å from the plane", "such_places_per_nm2": 11.05, "r²SCAN": {"nearest_site_of_the_clean_cell_A": 1.39, "guest_to_neighbours_A": {"Ir": [1.96, 1.99, 1.99, 2.02]}, "guest_Voronoi_volume_A3": 11.7, "largest_move_of_the_host_A": 0.67, "guest_Bader_charge_e": -0.94, "segregation_energy_eV": -0.07}}, {"form": "in place of Ir, 2.4 Å from the plane (the tightest site)", "such_places_per_nm2": 11.05, "r²SCAN": {"site_without_the_guest": {"neighbours": "12 Ir at a mean 2.71 Å", "Voronoi_volume_A3": 14.1}, "guest_off_that_site_A": 1.11, "guest_to_neighbours_A": {"Ir": [1.97, 1.98, 1.99]}, "guest_Voronoi_volume_A3": 13.3, "largest_move_of_the_host_A": 0.15, "guest_Bader_charge_e": -0.84, "segregation_energy_eV": 0.1}}], "lowest_form": {"segregation_energy_eV": {"r²SCAN": -0.66, "PBEsol": -0.87, "RPBE": -0.58}, "agreement": "The methods agree on the sign. In r²SCAN, PBEsol and RPBE the boundary binds the guest. They span 0.29 eV, or 33% of the largest."}, "cohesion": {"method": "The cell is parted at the weakest cut that was found for the clean boundary (others may be as weak) by 13 Å of vacuum, with a dipole correction, and relaxed. The change in the work of separation is the guest's energy on the faces less that in its lowest form at the boundary (Rice and Wang's measure), so a positive one strengthens it and a negative one embrittles it. This is ideal brittle parting, with no plasticity, and it matters only as far as the guest gathers there. r²SCAN relaxed 4 of the potential's forms on the faces.", "lab_check": "This sort passed its lab check, of the sign of a guest's effect on cohesion in metals. Most of those measurements are loose, and the size of the change is unchecked.", "with_the_guest_in_its_lowest_form_on_or_just_under_either_face": {"form": "added, 1.3 Å beyond the outermost plane of a face", "r²SCAN": {"guest_to_neighbours_A": {"Ir": [1.9, 1.9]}, "largest_move_of_the_host_A": 0.14, "guest_Bader_charge_e": -0.79, "change_in_work_function_eV": 0.28, "segregation_energy_eV": -4.44}, "change_in_work_of_separation_eV_per_guest": {"r²SCAN": -3.78, "PBEsol": -3.88, "RPBE": -3.86}, "at_this_coverage": {"r²SCAN": {"J_m2": -0.84, "percent_of_the_clean_work": -16.8}}, "agreement": "The methods agree on the sign. In r²SCAN, PBEsol and RPBE it lowers the work of separation of the boundary. They span 0.10 eV, or 3% of the largest."}, "with_the_guest_left_where_that_cut_finds_it": {"form": "added, 0.8 Å beyond the outermost plane of a face", "r²SCAN": {"guest_to_neighbours_A": {"Ir": [2.05, 2.05, 2.06]}, "largest_move_of_the_host_A": 0.08, "guest_Bader_charge_e": -0.81, "change_in_work_function_eV": 0.14, "segregation_energy_eV": -3.56}, "change_in_work_of_separation_eV_per_guest": {"r²SCAN": -2.91, "PBEsol": -3.05, "RPBE": -2.97}, "at_this_coverage": {"r²SCAN": {"J_m2": -0.64, "percent_of_the_clean_work": -12.9}}, "agreement": "The methods agree on the sign. In r²SCAN, PBEsol and RPBE it lowers the work of this parting, which isn't the easiest. They span 0.14 eV, or 5% of the largest."}}, "structure": {"about": "The lowest form at the boundary, relaxed in r²SCAN, in Å, from the guest outwards. The boundary is normal to z.", "cell": [[5.438, 6.66, 0.0], [-5.438, 6.66, 0.0], [0.0, 0.0, 25.569]], "atoms": "O 0.00 0.00 0.00; Ir 0.00 -0.55 1.81; Ir 0.00 1.96 -0.09; Ir 0.00 -1.63 -1.20; Ir -1.41 0.63 -1.98; Ir 1.40 0.63 -1.98; Ir 1.35 -2.68 0.85; Ir -1.35 -2.68 0.85; Ir -2.73 -0.46 1.51; Ir 2.73 -0.46 1.51; Ir 1.36 1.75 2.33; Ir -1.36 1.75 2.33; Ir 2.73 1.80 0.01; Ir -2.73 1.80 0.01; Ir 2.71 -1.55 -1.08; Ir -2.71 -1.55 -1.08; Ir 0.00 2.86 -2.60; Ir 1.37 -1.62 -3.43; Ir -1.38 -1.62 -3.43; Ir -1.38 -0.48 3.95; Ir 1.38 -0.49 3.95; Ir 0.00 -2.73 3.22; Ir 1.38 3.98 0.86; Ir -1.38 3.98 0.86; Ir 0.00 0.62 -4.26; Ir 4.09 0.62 -1.91; Ir -4.09 0.62 -1.91; Ir 0.00 -3.82 -2.57; Ir 2.72 2.85 -2.55; Ir -2.72 2.85 -2.55; Ir 0.00 -4.86 0.02; Ir -2.72 -2.70 3.19; Ir 2.72 -2.70 3.19; Ir 0.00 1.73 4.71; Ir 0.00 3.96 3.18; Ir -2.72 0.61 -4.25; Ir 2.72 0.61 -4.25; Ir 0.00 5.10 -1.07; Ir 4.08 -1.61 -3.39; Ir -4.08 -1.61 -3.39; Ir 1.36 -4.93 2.33; Ir -1.36 -4.93 2.33; Ir -4.08 -0.48 3.90; Ir 4.08 -0.48 3.90; Ir -2.72 1.72 4.71; Ir 2.72 1.72 4.71; Ir -1.36 2.84 -4.95; Ir 1.36 2.84 -4.95; Ir 0.00 -1.62 -5.77; Ir 0.00 -0.48 6.26; Ir -1.36 -2.73 5.54; Ir 1.36 -2.73 5.54; Ir 0.00 6.20 1.50; Ir -1.36 -3.84 -4.95; Ir 1.36 -3.84 -4.95; Ir -2.72 -1.62 -5.77; Ir 2.72 -1.62 -5.77; Ir -1.36 0.60 -6.58; Ir 1.36 0.60 -6.58; Ir 0.00 -4.94 4.71; Ir -2.73 -0.49 6.27; Ir 2.74 -0.49 6.27; Ir -1.36 3.94 5.53; Ir 1.36 3.94 5.53; Ir -1.36 1.72 7.06; Ir 1.36 1.72 7.06; Ir 0.00 -6.06 -4.25; Ir 0.00 5.04 -5.77; Ir -4.08 0.59 -6.58; Ir 4.08 0.60 -6.58; Ir 0.00 2.83 -7.29; Ir 0.00 -3.83 -7.29; Ir -2.72 2.83 -7.29; Ir 2.72 2.83 -7.29; Ir 0.00 -2.73 7.88; Ir -1.36 -1.61 -8.11; Ir 1.36 -1.61 -8.11; Ir -1.36 -0.51 8.58; Ir 1.36 -0.51 8.58; Ir -1.36 -4.94 7.06; Ir 1.36 -4.94 7.06; Ir -2.72 -2.73 7.88; Ir 2.72 -2.73 7.88; Ir 0.00 6.16 6.25; Ir 0.00 3.93 7.88; Ir 0.00 0.60 -8.93; Ir -4.08 -1.61 -8.11; Ir 4.08 -1.61 -8.11; Ir -2.72 0.60 -8.93; Ir 2.72 0.60 -8.93; Ir -4.08 -0.51 8.59; Ir 4.09 -0.51 8.59; Ir 0.00 1.72 9.43; Ir -2.71 1.72 9.43; Ir 2.72 1.72 9.43; Ir -1.36 2.81 -9.62; Ir 1.36 2.81 -9.62; Ir -1.36 -3.85 -9.62; Ir 1.36 -3.85 -9.62; Ir 0.00 -1.62 -10.47; Ir 0.00 -4.94 9.43; Ir -1.36 -2.75 10.26; Ir 1.36 -2.75 10.26; Ir 0.00 -6.06 -8.94; Ir 0.00 -0.51 10.89; Ir -2.71 -1.62 -10.47; Ir 2.72 -1.62 -10.47; Ir -1.36 3.91 10.26; Ir 1.36 3.91 10.26; Ir -2.71 -0.51 10.89; Ir 2.72 -0.51 10.89; Ir -1.36 0.58 -11.31; Ir 1.36 0.58 -11.31; Ir 0.01 5.04 -10.48; Ir -1.36 1.66 11.72; Ir 1.36 1.66 11.72; Ir -4.08 0.58 -11.31; Ir 4.08 0.58 -11.31; Ir 0.00 2.82 -11.93; Ir 0.00 6.15 10.89; Ir -4.07 1.66 11.72; Ir 4.08 1.66 11.72; Ir 0.00 -3.84 -11.93; Ir -2.71 2.82 -11.93; Ir 2.72 2.82 -11.93; Ir -1.36 -1.67 -12.77; Ir 1.36 -1.67 -12.77; Ir -1.36 4.99 -12.77; Ir 1.36 4.99 -12.77"}, "run_times": ["relaxations with the learned potential PET-MAD, which propose the guest's sites, 3 runs (108 to 128 atoms): 128 to 310 s each on 16 vCPUs (AMD EPYC).", "r²SCAN relaxation, 3 runs (108 to 109 atoms): 135 to 281 s each on 8 vCPUs (AMD EPYC).", "r²SCAN single point, with a search for lower electronic states, in the DFT code (108 atoms): 302 s on 16 vCPUs (AMD EPYC).", "r²SCAN single point, with a search for lower electronic states, in the DFT code, 12 runs (108 to 129 atoms): 45 to 88 s each on one H200.", "r²SCAN single point, with a search for lower electronic states, in the DFT code (109 atoms): 46 s on one H100.", "PBEsol stresses of the perfect crystal, for its lattice, in the DFT code (1 atoms): 5 s on 16 vCPUs (AMD EPYC).", "PBEsol single point, with a search for lower electronic states, in the DFT code, 7 runs (108 to 129 atoms): 22 to 38 s each on one H200.", "RPBE stresses of the perfect crystal, for its lattice, in the DFT code (1 atoms): 5 s on 16 vCPUs (AMD EPYC).", "RPBE single point, with a search for lower electronic states, in the DFT code, 6 runs (108 to 129 atoms): 25 to 41 s each on one H200.", "RPBE single point, with a search for lower electronic states, in the DFT code (108 atoms): 30 s on one H100.", "r²SCAN relaxation, 7 runs (128 to 129 atoms): 15 to 20 s each on one H200.", "r²SCAN relaxation, 10 runs (128 to 129 atoms): 342 to 744 s each on 16 vCPUs (AMD EPYC)."]}